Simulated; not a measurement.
{"material": "I4/mcm Ni₂B(110) on I4/mcm TlSe(100)", "family": "metals on semiconductors and insulators", "design": {"substrate": "TlSe", "film": "Ni2B", "fit": 1}, "method": "One abrupt interface between two stoichiometric slabs in vacuum, at 0 K, with the film strained to the substrate. Indices are on the axes of each space group's standard setting. Each crystal was relaxed beforehand in r²SCAN+rVV10 in VASP. The learned potential PET-MAD ranked its faces and endings, and with D3 chose the arrangement, and but for magnetic metals and some other magnets set the film's thinning and inner displacements and each slab's far face, which DFT holds as they are. r²SCAN+rVV10 in our DFT code (PAW, 480 eV, dipole correction) relaxed up to 6 Å on each side of the interface, and the same atoms of each slab alone, for up to three pairs of endings. The values are those of the pair with the highest work of separation less the cost of its two cuts, which is the potential's less what the bare slabs gain in DFT. Band edges are those of the unstrained bulk crystals in HSE06, plus any spin–orbit shift from r²SCAN in VASP, lined up by the atoms' potentials in each slab's middle, and followed to the interface along any field there.", "check_against_measurements": {"summary": "The barriers were compared with published measurements on 249 pairs, whatever face was measured and with a pair's two barriers related by its measured gap, and were 0.45 eV off for electrons and 0.53 for holes (root mean square), with the largest misses on wide gaps. Their differences between two substrates under one metal beat predicting none, though for electrons only narrowly without the gaps of over 5 eV, but those between two metals on one substrate didn't: they were 0.44 eV off against 0.38, though 70% of those measured at 0.2 eV or more had the right sign. The works were compared with those of 62 pairs, mostly from liquid drops on ceramics or glass and then raised by 28% (the median by which the solid metals' calculated surface energies exceed their liquids' measured surface tensions), and were 0.76 J/m² too high on average, most of all on nitrides, SiC and diamond, and their differences were worse than predicting none (1.04 against 0.54 J/m²). The dipole is unchecked. Where two metals' barriers were calculated to differ by 0.65 eV or more, the measured difference was typically a third of that, so a ranking of metals is the calculation's, and may not hold in real contacts. The 25 electron barriers that were calculated at 0.6 eV or less, with 1.5 eV or more for holes, were 0.5 eV too low on average. About a fifth of the library was added after this comparison: most of its magnets, ordered alloys and semimetals, every crystal of over 24 atoms, and those with Pr, Nd or a noble gas. Eleven electron barriers with those metals, seven of them Cr's, were then 0.77 eV off, or 0.43 without Cr on BN, which was 2.2 eV too low. Three more were stopped unfinished.", "properties": {"electron barrier": {"bar": "missed, with an error in a change of substrate of 0.63 eV, against a bar of 0.40 and 1.31 for predicting no change", "least_change_taken_as_resolved": "0.65 eV"}, "hole barrier": {"bar": "missed, with an error in a change of substrate of 0.80 eV, against a bar of 0.40 and 1.71 for predicting no change", "least_change_taken_as_resolved": "0.8 eV"}}, "failed": {"a barrier's change between two metals on one substrate": "an error of 0.44 eV, against a bar of 0.40 and 0.38 for predicting no change", "work of separation": "an error in a change of 1.04 J/m², against a bar of 0.45 and 0.54 for predicting no change"}}, "known_limit": "Against measurements of liquid metals on crystals with a gap, this method's works of separation did worse than predicting no change. They are those of ideal, clean faces, and can be many times the measured ones, above all on diamond, SiC and nitrides.", "warnings": ["Spin–orbit coupling may close or invert TlSe's gap, which these edges don't allow for, so they may be out by a few tenths of an eV.", "Nothing tests how far the two crystals would react in time, or whether this interface could be grown. Other faces, endings or oxygen contents can give very different values."], "caution": "Some of these results are doubtful; see the notes after them.", "substrate": {"formula": "TlSe", "space_group": "I4/mcm", "lattice_lengths_A": [8.043, 8.043, 7.039], "face": "(100)", "cells_in_the_ending": 1, "outer_planes_before_relaxing": "Se₂, Tl₄ at 1.4 Å, Se₂ at 2.9 Å", "on_the_relaxed_bare_face": "each element's outermost atom lies at a depth of 0.0 Å for Se and 1.3 Å for Tl", "hse06_gap_eV": 0.52, "r2scan_rvv10_gap_without_spin_orbit_coupling_eV": 0.17, "spin_orbit_coupling_included": true, "bare_ionisation_energy_eV": 5.52, "bare_electron_affinity_eV": 5.0}, "film": {"formula": "Ni2B", "space_group": "I4/mcm", "lattice_lengths_A": [4.922, 4.922, 4.195], "face": "(110)", "cells_in_the_ending": 1, "outer_planes_before_relaxing": "Ni₂, Ni at 1.2 Å, B₂ at 1.7 Å, Ni at 2.3 Å", "on_the_relaxed_bare_face": "each element's outermost atom lies at a depth of 0.0 Å for Ni and 1.6 Å for B", "note": "The lattice lengths are the unstrained crystal's, and the bare levels the strained film's.", "bare_work_function_eV": 4.79}, "fit": "4 cells of Ni₂B(110) on 1 of TlSe(100), with [1-13] along [001], in 56.6 Å² and 144 atoms; the film is strained by +0.4% and −3.4% in the plane and +1.5% along its normal", "values": {"electron_barrier_eV": 0.13, "hole_barrier_eV": 0.39, "work_of_separation_J_per_m2": 2.04, "shortest_distance_across_A": 2.3, "interface_dipole_eV": -0.34}, "standard_errors": {"electron_barrier_eV": 0.2, "hole_barrier_eV": 0.2, "interface_dipole_eV": 0.2}, "definitions": {"electron_barrier_eV": "The substrate's conduction edge less the Fermi level.", "hole_barrier_eV": "The Fermi level less the substrate's valence edge.", "work_of_separation_J_per_m2": "The energy to part the interface into two relaxed slabs, with the film still strained.", "shortest_distance_across_A": "The shortest distance between an atom of the substrate and one of the film.", "interface_dipole_eV": "How far joining raises the film's levels against the substrate's, from where a common vacuum level puts them.", "standard_errors": "Rough allowances for tied endings, a field in a slab, charge in r²SCAN's bands or a semimetal's gap on the k-mesh. They aren't statistical, and leave out the method's own error."}, "search": ["the learned potential PET-MAD, with D3's dispersion, relaxed 32 placings of 2 pairs of endings, and has a work of separation of 2.04 J/m² for this one", "TlSe ends, before relaxing and in one cell of its face, in Se₂, Tl₄ at 1.4 Å, Se₂ at 2.9 Å", "Ni₂B ends, before relaxing and in one cell of its face, in Ni₂, Ni at 1.2 Å, B₂ at 1.7 Å, Ni at 2.3 Å"], "other_endings": ["in the same DFT with Ni₂B ending in Ni, B₂ at 0.6 Å, Ni at 1.1 Å, Ni₂ at 2.3 Å, which ranks 0.68 J/m² behind: electron barrier 0.18 eV, hole barrier 0.35 eV, dipole −0.46 eV and work of separation 1.35 J/m², with a bare work function of 4.71 eV for Ni₂B and B–Se nearest across (its joined cell's furthest atom, of Se, moved 1.60 Å; less sure, for charge in r²SCAN's own bands and a rearranged joined cell)"], "bonding": "shortest distance across 2.30 Å (Ni–Se, the film's atom first); contacts within 1.17 times their covalent radii and 0.7 Å of both atoms' shortest: Ni–Se 24.7 per nm² at 2.30–2.72 Å, Ni–Tl 7.1 per nm² at 2.63–2.71 Å", "structure": {"cell_A": [[7.039, 0.0, 0.0], [0.0, 8.043, 0.0], [0.0, 0.0, 51.2]], "symbols": "Se Se Tl Tl Tl Tl Se Se Se Se Tl Tl Tl Tl Se Se Se Se Tl Tl Tl Tl Se Se Se Se Tl Tl Tl Tl Se Se Se Se Tl Tl Tl Tl Se Se Se Se Tl Tl Tl Tl Se Se Ni B B Ni Ni Ni Ni B B Ni Ni Ni Ni B B Ni Ni Ni Ni B B Ni Ni Ni Ni B B Ni Ni Ni Ni B B Ni Ni Ni Ni B B Ni Ni Ni Ni B B Ni Ni Ni Ni B B Ni Ni Ni Ni B B Ni Ni Ni Ni B B Ni Ni Ni Ni B B Ni Ni Ni Ni B B Ni Ni Ni Ni B B Ni Ni Ni Ni B B Ni Ni Ni Ni B B Ni Ni Ni", "substrate_atoms": 48, "positions_from_the_learned_potential_A": [[3.51, 6.55, 6.89], [7.04, 1.51, 6.9], [1.75, 4.03, 8.44], [5.27, 4.02, 8.44], [1.76, 0.01, 8.19], [5.28, 8.04, 8.19], [3.52, 1.44, 9.7], [7.04, 6.6, 9.69], [0.0, 2.58, 10.9], [3.52, 5.46, 10.9], [5.28, 0.0, 12.34], [1.76, 0.0, 12.34], [5.28, 4.02, 12.34], [1.76, 4.02, 12.34], [0.0, 5.47, 13.78], [3.52, 2.58, 13.78], [3.52, 6.6, 14.91], [0.0, 1.45, 14.91], [1.76, 4.02, 16.36], [5.28, 4.02, 16.36], [1.76, 0.0, 16.36], [5.28, 0.0, 16.36], [3.52, 1.45, 17.81], [0.0, 6.6, 17.81], [0.0, 2.58, 18.94], [3.52, 5.47, 18.94], [5.28, 0.0, 20.38], [1.76, 0.0, 20.38], [5.28, 4.02, 20.38], [1.76, 4.02, 20.38], [0.0, 5.47, 21.83], [3.52, 2.58, 21.83], [3.52, 6.6, 22.96], [0.0, 1.45, 22.96], [1.76, 4.02, 24.4], [5.28, 4.02, 24.4], [1.76, 0.0, 24.4], [5.28, 0.0, 24.4], [3.52, 1.48, 25.83], [0.0, 6.58, 25.85], [0.19, 2.93, 27.33], [3.73, 5.13, 27.3], [5.67, 0.45, 27.96], [2.19, 7.64, 27.97], [5.49, 4.06, 29.15], [1.96, 4.09, 29.15], [0.02, 6.99, 30.35], [3.53, 1.22, 30.34], [0.04, 3.07, 44.31], [0.04, 5.08, 43.76], [5.33, 4.08, 43.77], [5.32, 6.09, 43.23], [0.63, 2.07, 42.01], [6.49, 4.07, 42.0], [5.32, 6.09, 40.86], [5.32, 4.08, 40.26], [0.04, 5.08, 40.26], [0.05, 3.07, 39.67], [5.92, 5.08, 38.5], [4.74, 7.09, 38.5], [0.05, 3.07, 37.33], [0.05, 5.08, 36.73], [5.33, 4.08, 36.74], [5.33, 6.09, 36.15], [0.63, 2.08, 34.99], [6.5, 4.07, 34.97], [5.31, 6.07, 33.82], [5.32, 4.07, 33.18], [0.03, 5.04, 33.21], [0.05, 3.08, 32.51], [5.89, 5.11, 31.51], [4.71, 7.12, 31.55], [0.04, 7.09, 44.31], [0.04, 1.06, 43.76], [5.33, 0.06, 43.77], [5.32, 2.07, 43.23], [0.63, 6.09, 42.01], [6.49, 0.05, 42.0], [5.32, 2.07, 40.86], [5.32, 0.05, 40.26], [0.04, 1.06, 40.26], [0.05, 7.09, 39.67], [5.92, 1.06, 38.5], [4.74, 3.07, 38.5], [0.05, 7.09, 37.33], [0.05, 1.06, 36.73], [5.33, 0.05, 36.74], [5.32, 2.06, 36.15], [0.64, 6.08, 34.96], [6.5, 0.05, 34.97], [5.34, 2.08, 33.83], [5.32, 0.05, 33.24], [0.07, 1.09, 33.22], [0.05, 7.08, 32.64], [5.95, 1.04, 31.56], [4.76, 3.04, 31.5], [3.56, 5.08, 44.31], [3.56, 7.09, 43.76], [1.81, 6.09, 43.77], [1.8, 0.05, 43.23], [4.15, 4.08, 42.01], [2.97, 6.08, 42.0], [1.8, 0.06, 40.86], [1.8, 6.09, 40.26], [3.56, 7.09, 40.26], [3.57, 5.08, 39.67], [2.4, 7.09, 38.5], [1.22, 1.06, 38.5], [3.56, 5.08, 37.33], [3.57, 7.09, 36.73], [1.81, 6.09, 36.74], [1.81, 0.05, 36.16], [4.16, 4.08, 34.98], [2.98, 6.08, 34.98], [1.81, 0.05, 33.86], [1.85, 6.08, 33.21], [3.55, 7.06, 33.22], [3.57, 5.07, 32.52], [2.4, 7.1, 31.54], [1.21, 1.05, 31.54], [3.56, 1.06, 44.31], [3.56, 3.07, 43.76], [1.81, 2.07, 43.77], [1.8, 4.08, 43.23], [4.15, 0.06, 42.01], [2.97, 2.06, 42.0], [1.8, 4.08, 40.86], [1.8, 2.06, 40.26], [3.56, 3.07, 40.26], [3.57, 1.06, 39.67], [2.4, 3.07, 38.5], [1.22, 5.08, 38.5], [3.56, 1.06, 37.33], [3.57, 3.07, 36.73], [1.81, 2.07, 36.74], [1.81, 4.08, 36.14], [4.15, 0.06, 34.97], [2.98, 2.07, 34.96], [1.81, 4.08, 33.81], [1.76, 2.06, 33.22], [3.59, 3.11, 33.22], [3.57, 1.07, 32.63], [2.39, 3.07, 31.55], [1.23, 5.09, 31.52]], "relaxed_positions_A": [[3.51, 6.55, 6.89], [7.04, 1.51, 6.9], [1.75, 4.03, 8.44], [5.27, 4.02, 8.44], [1.76, 0.01, 8.19], [5.28, 8.04, 8.19], [3.52, 1.44, 9.7], [7.04, 6.6, 9.69], [0.0, 2.58, 10.9], [3.52, 5.46, 10.9], [5.28, 0.0, 12.34], [1.76, 0.0, 12.34], [5.28, 4.02, 12.34], [1.76, 4.02, 12.34], [0.0, 5.47, 13.78], [3.52, 2.58, 13.78], [3.52, 6.6, 14.91], [0.0, 1.45, 14.91], [1.76, 4.02, 16.36], [5.28, 4.02, 16.36], [1.76, 0.0, 16.36], [5.28, 0.0, 16.36], [3.52, 1.45, 17.81], [0.0, 6.6, 17.81], [0.0, 2.58, 18.94], [3.52, 5.47, 18.94], [5.28, 0.0, 20.38], [1.76, 0.0, 20.38], [5.28, 4.02, 20.38], [1.76, 4.02, 20.38], [0.0, 5.47, 21.83], [3.52, 2.58, 21.83], [3.52, 6.6, 22.96], [0.0, 1.45, 22.96], [1.76, 4.02, 24.4], [5.28, 4.02, 24.4], [1.76, 0.0, 24.4], [5.28, 0.0, 24.4], [3.52, 1.5, 25.81], [0.0, 6.56, 25.83], [0.11, 2.97, 27.22], [3.63, 5.1, 27.2], [5.71, 0.48, 27.94], [2.2, 7.61, 27.97], [5.38, 4.14, 29.11], [1.85, 3.99, 29.12], [0.06, 7.0, 30.33], [3.64, 1.16, 30.33], [0.06, 3.07, 44.31], [0.05, 5.08, 43.76], [5.34, 4.08, 43.77], [5.33, 6.09, 43.23], [0.64, 2.07, 42.0], [6.51, 4.07, 42.0], [5.33, 6.09, 40.86], [5.33, 4.08, 40.25], [0.06, 5.08, 40.26], [0.06, 3.07, 39.67], [5.93, 5.08, 38.5], [4.75, 7.09, 38.5], [0.06, 3.07, 37.33], [0.06, 5.08, 36.73], [5.34, 4.08, 36.73], [5.34, 6.08, 36.15], [0.64, 2.08, 34.98], [6.5, 4.07, 34.97], [5.31, 6.08, 33.81], [5.34, 4.08, 33.17], [0.04, 5.04, 33.21], [0.06, 3.08, 32.5], [5.91, 5.12, 31.49], [4.71, 7.12, 31.55], [0.06, 7.09, 44.31], [0.05, 1.06, 43.76], [5.34, 0.06, 43.77], [5.33, 2.07, 43.23], [0.64, 6.09, 42.0], [6.51, 0.05, 42.0], [5.33, 2.07, 40.86], [5.33, 0.05, 40.25], [0.06, 1.06, 40.26], [0.06, 7.09, 39.67], [5.93, 1.06, 38.5], [4.75, 3.07, 38.5], [0.06, 7.09, 37.33], [0.06, 1.06, 36.73], [5.34, 0.05, 36.73], [5.33, 2.07, 36.15], [0.65, 6.08, 34.95], [6.51, 0.05, 34.97], [5.37, 2.08, 33.81], [5.34, 0.05, 33.25], [0.08, 1.09, 33.23], [0.06, 7.08, 32.62], [5.96, 1.03, 31.55], [4.78, 3.05, 31.48], [3.58, 5.08, 44.31], [3.57, 7.09, 43.76], [1.82, 6.09, 43.77], [1.81, 0.05, 43.23], [4.16, 4.08, 42.0], [2.99, 6.08, 42.0], [1.82, 0.06, 40.86], [1.82, 6.09, 40.25], [3.58, 7.09, 40.26], [3.58, 5.08, 39.67], [2.41, 7.09, 38.5], [1.23, 1.06, 38.5], [3.58, 5.08, 37.33], [3.58, 7.09, 36.73], [1.82, 6.09, 36.73], [1.82, 0.05, 36.16], [4.17, 4.08, 34.97], [2.99, 6.07, 34.98], [1.82, 0.05, 33.85], [1.86, 6.08, 33.21], [3.55, 7.06, 33.23], [3.58, 5.07, 32.5], [2.41, 7.1, 31.54], [1.22, 1.05, 31.54], [3.58, 1.06, 44.31], [3.57, 3.07, 43.76], [1.82, 2.07, 43.77], [1.81, 4.08, 43.23], [4.16, 0.06, 42.0], [2.99, 2.06, 42.0], [1.82, 4.08, 40.86], [1.82, 2.06, 40.25], [3.58, 3.07, 40.26], [3.58, 1.06, 39.67], [2.41, 3.07, 38.5], [1.23, 5.08, 38.5], [3.58, 1.06, 37.33], [3.58, 3.07, 36.73], [1.82, 2.07, 36.73], [1.82, 4.08, 36.14], [4.16, 0.06, 34.97], [2.99, 2.07, 34.95], [1.82, 4.07, 33.78], [1.77, 2.07, 33.21], [3.61, 3.11, 33.21], [3.57, 1.07, 32.62], [2.41, 3.05, 31.53], [1.24, 5.08, 31.52]], "largest_force_eV_per_A": 0.025}, "notes_on_the_results": {"warnings": ["The Fermi level has reached r²SCAN's own conduction band, whose carriers hold it back, so the barriers are less sure. The edges are read just behind the relaxed atoms.", "The joined cell has rearranged, moving an atom of Se in TlSe by 1.6 Å, and another search could end elsewhere.", "The crystals have begun to react or mix, and the values include that. These atoms have lost at least half of their shortest bonds to their own crystal, and are bonded to the other: 2 Tl of TlSe (from Se to Ni)."]}, "run_times": ["structure search with the learned potential PET-MAD and D3 (144 atoms): 465 s on 16 vCPUs (AMD EPYC).", "r²SCAN+rVV10 potentials and edges of a bulk crystal in our DFT code (8 atoms): 18 s on 16 vCPUs (Intel Xeon).", "HSE06 band edges of a bulk crystal in our DFT code (8 atoms): 10 s on 16 vCPUs (AMD EPYC).", "r²SCAN+rVV10 relaxation of a slab in our DFT code, 5 runs (48 to 144 atoms): 45 to 542 s each on 16 vCPUs (Intel Xeon).", "r²SCAN+rVV10 single point of a slab in our DFT code, 5 runs (48 to 144 atoms): 77 to 918 s each on 16 vCPUs (Intel Xeon)."]}